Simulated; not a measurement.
{"formula": "YMgGe", "space_group": "I4/mmm", "property": "orbital make-up of the electronic states", "method": {"name": "r²SCAN, with Löwdin's projections of the states", "program": "our DFT code", "known_error": "In our tests on 61 crystals, our DFT code and VASP agreed within 0.05 eV on a centre and 1 point on a share nine times in ten, but another choice of orbitals often changes a share by 10 to 60% of itself, and typically moves a centre by 0.1 eV, or by 0.3 for an early metal's d and 0.7 for a metal's p."}, "notes": ["Our DFT code projects the states on free atoms' orbitals, made orthogonal by Löwdin's method, and our own script averages over energy, so counts and shares are approximate.", "A shell's centre is the mean energy of the middle 80% of its filled states, over all its element's atoms, and its marks are the means around their 10% and 90% points. Its count includes its share of the bonds, so a formally empty shell has one too.", "Energies are from the Fermi level, and states are counted down to −17 eV. A shell may have gaps between its marks, so its centre is a mean and needn't be a level. Weight in a distant band can pull a mark far out, and the centre too.", "Densities of states are of both spins, and are converged to about 5%, except beside narrow peaks and in dips. Those at the Fermi level are averaged over about 0.1 eV, so beside a steep edge they take in its tail.", "The rest of the states lies in shells that aren't named, such as most elements' outer s, or in no orbital, as between the atoms. Most metals' empty p shells aren't projected on, so their neighbours' counts and shares take in part of that weight.", "The d shell of Y is wide enough to take in part of the neighbours' states, so its weight in the filled states and at the Fermi level can be too high."], "structure": {"cell": {"a": 4.181, "c": 15.26}, "sites": [["Y", "4e", 0, 0, 0.1696], ["Mg", "4c", 0, 0.5, 0], ["Ge", "4e", 0, 0, 0.3652]], "relaxed_in": "r²SCAN", "starting_structure": "a guess, made by putting other elements into another crystal's structure, and relaxing or resizing it with learned potentials"}, "values": {"filled_shells": {"Y 4d": {"electrons_per_atom": 2.2, "centre_eV": -1.91, "lower_mark_eV": -6.4, "upper_mark_eV": -0.5}, "Ge 4s": {"electrons_per_atom": 1.5, "centre_eV": -8.41, "lower_mark_eV": -9.1, "upper_mark_eV": -5.9}, "Ge 4p": {"electrons_per_atom": 3.6, "centre_eV": -2.12, "lower_mark_eV": -4.0, "upper_mark_eV": -0.8}}, "states_at_the_fermi_level_per_eV_per_atom": 0.33, "mean_states_per_eV_per_atom_in_ranges_from_the_fermi_level": {"−1.5 to 0 eV": 0.6, "−0.3 to 0 eV": 0.3, "0 to 0.3 eV": 0.33, "0 to 1.5 eV": 0.31}, "shares_at_the_fermi_level_percent": {"Y 4d": 61, "Ge 4p": 23, "Ge 4s": 1, "the rest": 14}, "states_at_the_fermi_level_per_eV_per_atom_of_its_element": {"Y 4d": 0.62, "Ge 4s": 0.011, "Ge 4p": 0.23}}, "ground_state": {"method": "r²SCAN", "program": "our DFT code", "energy_above_hull_meV_per_atom": 0, "magnetic_order": "none"}, "notes_on_the_results": {"notes": ["Within 1.5 eV of the Fermi level the density of states, per eV and atom and averaged over about 0.1 eV, is highest (0.98) at −1.00 eV. It stays above half of that from −2.28 to −0.68 eV, which reaches beyond those 1.5 eV. Within 1.5 eV of the Fermi level it is lowest (0.24) at +0.45 eV."]}, "run_times": {"this_property": ["Our DFT code, r²SCAN single point with density of states (6 atoms, 9×9×9 k-mesh, 16×16×16 k-mesh for the density of states): 13 s on 16 vCPUs (AMD EPYC)."]}}